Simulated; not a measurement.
{"formula": "FrIn5S8", "space_group": "C2/m", "property": "Bader charges", "method": {"name": "r²SCAN, with Bader's analysis of the density", "program": "our DFT code", "known_error": "In our tests on over 100 crystals, our DFT code's and VASP's mean charges of an element differed by 0.01 e in the median, and by about 0.3 e at most, in perchlorates, where our DFT code's match a calculation with all the electrons."}, "notes": ["A Bader charge is not an oxidation state: in a salt it's usually smaller, and in an alloy it also counts how the atoms share the space.", "Our own script averages the atoms' charges, and gives any maximum of the density on a bond between two like atoms of a non-metal or metalloid to those atoms.", "The values leave out spin–orbit coupling.", "The remaining notes are on the crystal's structure and ground state.", "Nearly all the compounds of Fr from which the hull is built are copies of like elements' compounds, so a missing competing phase is likelier than usual.", "The gap in r²SCAN is typically 20 to 30% too narrow, by our tests."], "values": {"mean_charges_e": {"Fr": 0.85, "In": 1.43, "S": -1.0}, "mean_basin_volumes_Å3": {"Fr": 39.3, "In": 15.7, "S": 28.3}}, "structure": {"cell": {"a": 19.224, "b": 3.896, "c": 9.419, "beta": 102.38}, "sites": [["Fr", "2a", 0, 0, 0], ["In", "2d", 0, 0.5, 0.5], ["In", "4i", 0.1519, 0, 0.4383], ["In", "4i", 0.2094, 0, 0.8403], ["S", "4i", 0.0814, 0, 0.6393], ["S", "4i", 0.2642, 0, 0.347], ["S", "4i", 0.3325, 0, 0.0168], ["S", "4i", 0.42, 0, 0.6901]], "relaxed_in": "r²SCAN", "starting_structure": "a guess, made by putting other elements into another crystal's structure, with its cell estimated from like compounds, by learned potentials and a fit to DFT's volumes"}, "ground_state": {"method": "r²SCAN", "program": "our DFT code", "energy_above_hull_meV_per_atom": 0, "magnetic_order": "none"}, "run_times": {"this_property": ["Our DFT code, r²SCAN single point with Bader charges (14 atoms, 120 k-points): 17 s on 16 vCPUs (Intel Xeon)."]}}